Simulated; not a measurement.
{"material": "C2/c SrGa₄O₇(100) on Pnnm RuAs₂(010)", "family": "junctions of semiconductors and insulators", "design": {"substrate": "RuAs2", "film": "SrGa4O7", "fit": 1}, "method": "One abrupt interface between two stoichiometric slabs in vacuum, at 0 K, with the film strained to the substrate. Indices are on the axes of each space group's standard setting. Each crystal was relaxed beforehand in r²SCAN+rVV10 in VASP. The learned potential PET-MAD ranked its faces and endings, and with D3 chose the arrangement, and but for magnetic metals and some other magnets set the film's thinning and inner displacements and each slab's far face, which DFT holds as they are. r²SCAN+rVV10 in our DFT code (PAW, 480 eV, dipole correction) relaxed up to 6 Å on each side of the interface, and the same atoms of each slab alone, for up to three pairs of endings. The values are those of the pair with the highest work of separation less the cost of its two cuts, which is the potential's less what the bare slabs gain in DFT. Band edges are those of the unstrained bulk crystals in HSE06, plus any spin–orbit shift from r²SCAN in VASP, lined up by the atoms' potentials in each slab's middle, and followed to the interface along any field there.", "check_against_measurements": {"summary": "The valence offsets were compared with published measurements on 103 pairs, whatever face was measured, and the conduction offsets on 40, many of them derived from measured gaps. They were 0.91 and 0.93 eV off (root mean square). Half of the valence offsets were within 0.38 eV, but 19 missed by over 1 eV, and the worst by 3.9 eV. Sorted afterwards, those with a face that is said to be made neutral by a partly filled plane, or with a warning of a field, did no better than predicting no change, and those with a gap of over 6 eV were about 1.2 eV off. The work and the dipole are unchecked. About a fifth of the library was added after this comparison: most of its magnets, ordered alloys and semimetals, every crystal of over 24 atoms, and those with Pr, Nd or a noble gas.", "properties": {"valence offset": {"bar": "missed, with a mean error in a change of 0.92 eV, against a bar of 0.35 and 1.76 for predicting no change", "least_change_taken_as_resolved": "0.95 eV"}, "conduction offset": {"bar": "missed, with a mean error in a change of 0.70 eV, against a bar of 0.35 and 1.42 for predicting no change", "least_change_taken_as_resolved": "0.95 eV"}}}, "warnings": ["Nothing tests how far the two crystals would react in time, or whether this interface could be grown. Other faces, endings or oxygen contents can give very different values."], "caution": "Some of these results are doubtful; see the notes after them.", "substrate": {"formula": "RuAs2", "space_group": "Pnnm", "lattice_lengths_A": [5.427, 6.193, 2.992], "face": "(010)", "cells_in_the_ending": 1, "outer_planes_before_relaxing": "As, Ru at 0.8 Å, As at 1.7 Å", "on_the_relaxed_bare_face": "each element's outermost atom lies at a depth of 0.0 Å for As and 1.0 Å for Ru", "hse06_gap_eV": 1.0, "r2scan_rvv10_gap_without_spin_orbit_coupling_eV": 0.62, "spin_orbit_coupling_included": true, "bare_ionisation_energy_eV": 5.88, "bare_electron_affinity_eV": 4.89}, "film": {"formula": "SrGa4O7", "space_group": "C2/c", "lattice_lengths_A": [13.459, 9.214, 5.705], "face": "(100)", "cells_in_the_ending": 1, "outer_planes_before_relaxing": "Ga₂O₄, Ga₂O₂ at 0.8 Å, Ga₂O₂ at 2.7 Å", "on_the_relaxed_bare_face": "each element's outermost atom lies at a depth of 0.0 Å for O, 0.4 Å for Ga and 5.1 Å for Sr", "note": "The lattice lengths are the unstrained crystal's, and the bare levels the strained film's.", "hse06_gap_eV": 4.37, "r2scan_rvv10_gap_without_spin_orbit_coupling_eV": 3.16, "spin_orbit_coupling_included": true, "bare_ionisation_energy_eV": 8.44, "bare_electron_affinity_eV": 4.07}, "fit": "1 cell of SrGa₄O₇(100) on 3 of RuAs₂(010), with [001] along [100], in 48.7 Å² and 144 atoms; the film is strained by −2.6% and −4.9% in the plane and +3.4% along its normal", "values": {"valence_offset_eV": -2.41, "conduction_offset_eV": 0.97, "work_of_separation_J_per_m2": 1.38, "shortest_distance_across_A": 1.9, "interface_dipole_eV": 0.15, "alignment": "straddling (type I), with the lower conduction edge in RuAs₂ and the higher valence edge in RuAs₂"}, "standard_errors": {}, "definitions": {"valence_offset_eV": "The film's valence edge less the substrate's.", "conduction_offset_eV": "The film's conduction edge less the substrate's.", "work_of_separation_J_per_m2": "The energy to part the interface into two relaxed slabs, with the film still strained.", "shortest_distance_across_A": "The shortest distance between an atom of the substrate and one of the film.", "interface_dipole_eV": "How far joining raises the film's levels against the substrate's, from where a common vacuum level puts them."}, "search": ["the learned potential PET-MAD, with D3's dispersion, relaxed 48 placings of 3 pairs of endings, and has a work of separation of 1.62 J/m² for this one", "RuAs₂ ends, before relaxing and in one cell of its face, in As, Ru at 0.8 Å, As at 1.7 Å", "SrGa₄O₇ ends, before relaxing and in one cell of its face, in Ga₂O₄, Ga₂O₂ at 0.8 Å, Ga₂O₂ at 2.7 Å"], "other_endings": ["in the same DFT with SrGa₄O₇ ending in SrO, Ga₂O₄ at 1.5 Å, Ga₂O₂ at 2.3 Å (the cut goes through a plane of Sr₂O₂, and leaves it partly filled, with SrO), which ranks 0.42 J/m² behind: valence offset −1.02 eV, conduction offset +2.35 eV, dipole −0.78 eV and work of separation 0.77 J/m², with a bare ionisation energy of 6.13 eV for SrGa₄O₇ and O–Ru nearest across (its joined cell's furthest atom, of Sr, moved 1.00 Å)", "in the same DFT with SrGa₄O₇ ending in Sr₂O₂, Ga₂O₄ at 1.5 Å, Ga₂O₂ at 2.3 Å, which ranks 0.69 J/m² behind: valence offset −3.02 eV, conduction offset +0.35 eV, dipole −4.11 eV and work of separation 0.68 J/m², with a bare ionisation energy of 4.80 eV for SrGa₄O₇ and O–As nearest across (its joined cell's furthest atom, of Sr, moved 1.07 Å; less sure, for next to no gap in the joined cell)"], "bonding": "shortest distance across 1.90 Å (O–As, the film's atom first); contacts within 1.17 times their covalent radii and 0.7 Å of both atoms' shortest: O–As 4.1 per nm² at 1.90–1.92 Å, O–Ru 2.1 per nm² at 2.36 Å, Ga–As 2.1 per nm² at 2.40 Å, Ga–Ru 4.1 per nm² at 2.50–3.06 Å", "structure": {"cell_A": [[0.0, 5.427, 0.0], [-8.975, 0.0, 0.0], [0.0, 0.0, 57.6]], "symbols": "As Ru As As Ru As As Ru As As Ru As As Ru As As Ru As As Ru As As Ru As As Ru As As Ru As As Ru As As Ru As As Ru As As Ru As As Ru As As Ru As As Ru As As Ru As As Ru As As Ru As As Ru As As Ru As As Ru As As Ru As Sr Sr O O O O Ga Ga O O Ga Ga O O O O Ga Ga O O Ga Ga O O Sr Sr O O O O Ga Ga O O Ga Ga O O O O Ga Ga O O Ga Ga O O Sr Sr O O O O Ga Ga O O Ga Ga O O O O Ga Ga O O Ga Ga O O", "substrate_atoms": 72, "positions_from_the_learned_potential_A": [[-5.98, 4.52, 7.2], [-4.49, 2.79, 8.14], [-5.98, 0.96, 8.86], [-4.48, 3.65, 10.33], [-5.98, 0.01, 11.14], [-4.48, 1.77, 11.97], [-5.98, 4.5, 13.4], [-4.49, 2.71, 14.23], [-5.98, 0.93, 15.05], [-4.49, 3.64, 16.49], [-5.98, 0.0, 17.32], [-4.49, 1.79, 18.15], [-5.98, 4.5, 19.59], [-4.49, 2.71, 20.42], [-5.98, 0.93, 21.24], [-4.49, 3.64, 22.69], [-5.98, 0.0, 23.51], [-4.49, 1.79, 24.34], [-5.99, 4.49, 25.78], [-4.49, 2.72, 26.62], [-5.98, 0.9, 27.45], [-4.46, 3.73, 28.85], [-6.02, 5.4, 29.71], [-4.52, 1.73, 30.26], [-2.99, 4.52, 7.2], [-1.5, 2.79, 8.14], [-2.98, 0.96, 8.86], [-1.49, 3.65, 10.33], [-2.99, 0.01, 11.14], [-1.49, 1.77, 11.97], [-2.99, 4.5, 13.4], [-1.5, 2.71, 14.23], [-2.99, 0.93, 15.05], [-1.5, 3.64, 16.49], [-2.99, 0.0, 17.32], [-1.5, 1.79, 18.15], [-2.99, 4.5, 19.59], [-1.5, 2.71, 20.42], [-2.99, 0.93, 21.24], [-1.5, 3.64, 22.69], [-2.99, 0.0, 23.51], [-1.5, 1.79, 24.34], [-3.0, 4.49, 25.75], [-1.5, 2.73, 26.57], [-2.99, 0.93, 27.39], [-1.52, 3.75, 28.74], [-2.92, 0.07, 29.69], [-1.5, 1.96, 30.3], [-8.97, 4.52, 7.2], [-7.48, 2.79, 8.14], [-8.97, 0.96, 8.86], [-7.47, 3.65, 10.33], [-8.97, 0.01, 11.14], [-7.47, 1.77, 11.97], [0.0, 4.5, 13.4], [-7.48, 2.71, 14.23], [0.0, 0.93, 15.05], [-7.48, 3.64, 16.49], [0.0, 0.0, 17.32], [-7.48, 1.79, 18.15], [0.0, 4.5, 19.59], [-7.48, 2.71, 20.42], [0.0, 0.93, 21.24], [-7.48, 3.64, 22.69], [0.0, 0.0, 23.51], [-7.48, 1.79, 24.34], [-8.97, 4.5, 25.76], [-7.48, 2.71, 26.63], [-0.01, 0.92, 27.42], [-7.52, 3.75, 28.83], [-0.02, 0.06, 29.68], [-7.5, 1.77, 30.35], [-8.86, 1.03, 50.24], [-4.67, 3.75, 50.25], [-6.75, 5.18, 50.4], [-6.78, 2.47, 50.4], [-1.69, 1.94, 49.0], [-2.86, 4.65, 49.0], [-7.33, 3.74, 49.16], [-6.2, 1.02, 49.16], [-0.05, 4.37, 49.06], [-4.5, 1.64, 49.08], [-1.51, 3.62, 48.31], [-3.03, 0.91, 48.32], [-7.51, 1.92, 48.1], [-6.01, 4.64, 48.1], [-1.63, 3.53, 46.46], [-2.92, 0.81, 46.47], [-7.58, 1.83, 46.27], [-5.94, 4.55, 46.26], [-0.13, 1.13, 45.58], [-4.42, 3.84, 45.58], [-1.73, 1.9, 45.51], [-2.83, 4.62, 45.52], [-7.21, 3.45, 45.52], [-6.3, 0.75, 45.52], [-5.14, 2.21, 43.93], [-8.39, 4.91, 43.94], [-2.58, 2.19, 43.94], [-1.98, 4.94, 43.94], [-6.32, 3.67, 42.36], [-7.23, 0.94, 42.36], [-2.82, 5.27, 42.36], [-1.73, 2.55, 42.37], [-4.44, 0.57, 42.27], [-0.11, 3.28, 42.29], [-5.96, 5.28, 41.61], [-7.58, 2.56, 41.61], [-2.92, 3.65, 41.43], [-1.64, 0.94, 41.42], [-6.13, 5.2, 39.75], [-7.41, 2.48, 39.76], [-3.09, 3.57, 39.57], [-1.47, 0.87, 39.57], [-4.6, 2.85, 38.91], [-8.94, 0.14, 38.89], [-6.23, 3.58, 38.82], [-7.31, 0.87, 38.81], [-2.73, 5.18, 38.82], [-1.81, 2.48, 38.82], [-0.65, 3.94, 37.23], [-3.91, 1.21, 37.25], [-7.07, 3.93, 37.24], [-6.47, 1.24, 37.24], [-1.88, 0.04, 35.89], [-2.71, 2.74, 35.81], [-7.28, 1.66, 35.65], [-6.26, 4.4, 35.67], [-8.9, 2.4, 35.48], [-4.64, 5.13, 35.48], [-1.47, 1.59, 35.07], [-3.07, 4.34, 35.08], [-7.44, 0.05, 34.65], [-6.12, 2.8, 34.66], [-1.87, 1.24, 33.31], [-2.67, 4.09, 33.31], [-7.64, 0.01, 32.78], [-5.99, 2.95, 32.81], [-0.11, 4.82, 31.87], [-4.45, 2.2, 32.08], [-1.94, 5.23, 31.99], [-2.61, 2.58, 32.33], [-7.39, 1.83, 32.24], [-6.21, 4.57, 32.02]], "relaxed_positions_A": [[-5.98, 4.52, 7.2], [-4.49, 2.79, 8.14], [-5.98, 0.96, 8.86], [-4.48, 3.65, 10.33], [-5.98, 0.01, 11.14], [-4.48, 1.77, 11.97], [-5.98, 4.5, 13.4], [-4.49, 2.71, 14.23], [-5.98, 0.93, 15.05], [-4.49, 3.64, 16.49], [-5.98, 0.0, 17.32], [-4.49, 1.79, 18.15], [-5.98, 4.5, 19.59], [-4.49, 2.71, 20.42], [-5.98, 0.93, 21.24], [-4.49, 3.64, 22.69], [-5.98, 0.0, 23.51], [-4.49, 1.79, 24.34], [-5.98, 4.48, 25.79], [-4.49, 2.7, 26.64], [-5.99, 0.9, 27.46], [-4.44, 3.75, 28.94], [-6.16, 5.43, 29.7], [-4.49, 1.63, 30.21], [-2.99, 4.52, 7.2], [-1.5, 2.79, 8.14], [-2.98, 0.96, 8.86], [-1.49, 3.65, 10.33], [-2.99, 0.01, 11.14], [-1.49, 1.77, 11.97], [-2.99, 4.5, 13.4], [-1.5, 2.71, 14.23], [-2.99, 0.93, 15.05], [-1.5, 3.64, 16.49], [-2.99, 0.0, 17.32], [-1.5, 1.79, 18.15], [-2.99, 4.5, 19.59], [-1.5, 2.71, 20.42], [-2.99, 0.93, 21.24], [-1.5, 3.64, 22.69], [-2.99, 0.0, 23.51], [-1.5, 1.79, 24.34], [-3.0, 4.49, 25.76], [-1.49, 2.72, 26.56], [-2.96, 0.92, 27.4], [-1.5, 3.75, 28.73], [-2.74, 0.1, 29.68], [-1.47, 2.0, 30.3], [-8.97, 4.52, 7.2], [-7.48, 2.79, 8.14], [-8.97, 0.96, 8.86], [-7.47, 3.65, 10.33], [-8.97, 0.01, 11.14], [-7.47, 1.77, 11.97], [0.0, 4.5, 13.4], [-7.48, 2.71, 14.23], [0.0, 0.93, 15.05], [-7.48, 3.64, 16.49], [0.0, 0.0, 17.32], [-7.48, 1.79, 18.15], [0.0, 4.5, 19.59], [-7.48, 2.71, 20.42], [0.0, 0.93, 21.24], [-7.48, 3.64, 22.69], [0.0, 0.0, 23.51], [-7.48, 1.79, 24.34], [-8.97, 4.49, 25.76], [-7.48, 2.69, 26.63], [-0.01, 0.92, 27.41], [-7.53, 3.74, 28.84], [-0.01, 0.09, 29.66], [-7.51, 1.8, 30.34], [-8.84, 1.08, 50.24], [-4.65, 3.8, 50.24], [-6.73, 5.23, 50.39], [-6.76, 2.52, 50.39], [-1.67, 2.0, 48.99], [-2.84, 4.71, 48.99], [-7.31, 3.79, 49.15], [-6.18, 1.08, 49.16], [-0.03, 4.42, 49.05], [-4.48, 1.7, 49.07], [-1.5, 3.67, 48.31], [-3.02, 0.96, 48.31], [-7.5, 1.97, 48.1], [-5.99, 4.69, 48.09], [-1.61, 3.58, 46.45], [-2.9, 0.86, 46.46], [-7.56, 1.89, 46.26], [-5.92, 4.6, 46.26], [-0.11, 1.18, 45.58], [-4.4, 3.9, 45.57], [-1.71, 1.95, 45.51], [-2.81, 4.67, 45.51], [-7.19, 3.5, 45.52], [-6.28, 0.8, 45.52], [-5.12, 2.26, 43.93], [-8.38, 4.96, 43.94], [-2.56, 2.24, 43.93], [-1.96, 4.99, 43.94], [-6.31, 3.73, 42.36], [-7.21, 1.0, 42.35], [-2.8, 5.32, 42.36], [-1.72, 2.6, 42.36], [-4.42, 0.63, 42.26], [-0.09, 3.33, 42.29], [-5.94, 5.33, 41.6], [-7.56, 2.61, 41.61], [-2.9, 3.7, 41.42], [-1.62, 0.99, 41.42], [-6.11, 5.25, 39.75], [-7.39, 2.53, 39.75], [-3.07, 3.62, 39.57], [-1.45, 0.92, 39.56], [-4.59, 2.9, 38.9], [-8.92, 0.2, 38.88], [-6.21, 3.63, 38.81], [-7.29, 0.92, 38.8], [-2.71, 5.23, 38.82], [-1.8, 2.53, 38.82], [-0.63, 3.99, 37.23], [-3.89, 1.27, 37.24], [-7.05, 3.98, 37.24], [-6.45, 1.3, 37.24], [-1.87, 0.09, 35.89], [-2.67, 2.79, 35.84], [-7.25, 1.68, 35.63], [-6.25, 4.4, 35.65], [-8.88, 2.42, 35.5], [-4.63, 5.14, 35.54], [-1.46, 1.63, 35.05], [-3.06, 4.38, 35.08], [-7.42, 0.08, 34.66], [-6.1, 2.81, 34.65], [-1.88, 1.27, 33.31], [-2.73, 4.1, 33.3], [-7.63, 0.04, 32.78], [-5.97, 2.96, 32.79], [-0.1, 4.83, 31.92], [-4.47, 2.14, 32.06], [-1.93, 5.24, 32.03], [-2.65, 2.59, 32.31], [-7.42, 1.88, 32.24], [-6.19, 4.6, 32.06]], "largest_force_eV_per_A": 0.039}, "notes_on_the_results": {"warnings": ["The joined cell has next to no gap in r²SCAN, so the offsets depend on how the states there are filled."]}, "run_times": ["structure search with the learned potential PET-MAD and D3 (144 atoms): 448 s on 16 vCPUs (AMD EPYC).", "r²SCAN+rVV10 potentials and edges of a bulk crystal in our DFT code, 2 runs (6 to 24 atoms): 7 to 9 s each on 16 vCPUs (AMD EPYC).", "HSE06 band edges of a bulk crystal in our DFT code (6 atoms): 8 s on 16 vCPUs (AMD EPYC).", "HSE06 band edges of a bulk crystal in our DFT code (24 atoms): 18 s on 60 vCPUs (AMD EPYC).", "r²SCAN+rVV10 relaxation of a slab in our DFT code, 7 runs (72 to 144 atoms): 65 to 1,046 s each on 16 vCPUs (AMD EPYC, Intel Xeon).", "r²SCAN+rVV10 single point of a slab in our DFT code, 7 runs (72 to 144 atoms): 44 to 402 s each on 16 vCPUs (AMD EPYC)."]}